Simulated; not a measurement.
{"reaction": "BCl2NH2 + NH3 → BCl(NH2)2 + HCl", "what": "Protolysis in the gas: the NH2 of NH3 takes the place of Cl on B, and that leaves with its H.", "about": "One reaction of two uncharged molecules in the gas. The first is a precursor for atomic layer or chemical vapour deposition, a fragment of one or the product of its earlier exchanges, and the other a co-reactant, etchant, by-product or radical that it may meet. Such reactions run where doses overlap, and are only analogues of those on a surface. The reaction was listed by rule, so the same pair may react faster in another way, and its molecules may never have been made. Each is taken as a monomer, though some, such as BH3 and many of Al's, dimerise. Formulas show which atoms are joined, and no multiple bonds.", "method": {"program": "PySCF 2.15.1, in Gaussian basis sets with density fitting. Elements beyond Kr have scalar-relativistic core potentials, and lighter ones no relativity.", "search": "The learned potential OrbMol-v2 searched each molecule's shapes, conformers and spins. It sought the path from random guesses with the bonds half made, and by drawing the free molecules together, and followed each saddle down on both sides. Isomers of one complex are taken to interconvert freely.", "structures": "The lowest few forms of each molecule and the lowest path's saddles were relaxed in ωB97X-D3(BJ), in def2-TZVP with def2-SVP on C and H. So were that path's intermediates, and the reactants' complex and the deepest one where the potential binds them by over 34 kJ/mol, in one whole spin. That functional also gave the harmonic vibrations (by finite differences), the dipoles, the Mayer bond orders and the Hirshfeld charges, whose free atoms are spherical, spin-restricted Hartree–Fock ones.", "energies": "Single points on those structures in def2-TZVPD, with no counterpoise correction. ωB97M-V is the main method, and each molecule has the spin that is lowest in it. Open shells are unrestricted, and so is a singlet saddle, pair's complex or molecule with a partly filled d shell, where ωB97X-D3(BJ) finds that lower. Those states were tested for stability only in that functional, from which the others start. The d⁰ molecules of Cr, Ru and Os were tested too, unless a doubt says otherwise, but are taken as open shells only where all four functionals prefer that by 8 kJ/mol or more, since exact exchange favours it. Other singlet molecules are restricted and untested. r²SCAN has no exact exchange, and usually puts barriers too low. Spin–orbit coupling is left out, but for the levels of free O, OH and halogen atoms, which are from separate first-order PBE0 runs in our DFT code.", "CCSD(T)": "On restricted Hartree–Fock orbitals with a frozen core, in def2-TZVPP, plus MP2's change on going to def2-QZVPP. It isn't extrapolated to a complete basis. Transition metals' outer s and p shells, and the d shells of Ga to Br and In to I, are correlated in these valence bases with no counterpoise correction, which overbinds their saddles and complexes (by up to 26 kJ/mol, or 39%, in a few tests in MP2).", "thermal_terms": "Ideal gases at 1 bar, of rigid rotors with unscaled harmonic vibrations, each in one conformer. The entropy of modes under about 100 cm⁻¹ is damped by Grimme's formula. All the methods share these terms.", "rates": "Transition-state theory from the free reactants over each saddle, with Eckart's tunnelling. That is in series with their meeting, as hard spheres 5 Å across, and with the products' parting, by detailed balance with such a meeting (or for a single product, with its falling apart at kT/h). They're forward rates, in the limit of high pressure, with any complex in a steady state. An error of 10 kJ/mol changes one eightfold at 300 °C. The shared entropies' error can be tenfold too, and isn't in the spread."}, "known_errors": ["Against measurements on small molecules, ωB97M-V missed three of our five marks. Its reaction enthalpies are off by 7 kJ/mol on average (8%) in 27 cases with no transition metal, which passed, and by 20 (24%) in 14 with one, which missed. Its 16 rates of abstraction are off threefold on average, which passed. Its 12 other rates are off twentyfold, and their changes between like cases by 106%, which missed. The worst are its only two of transition metals: Ti(NMe2)4 with NH3 is ten million times too slow, for no known reason, and Fe(CO)4 with H2, which changes spin, 20,000 times too fast. Its 20 activation energies are off by 7 kJ/mol (42%), which missed. In that order CCSD(T), which lacks that Ti case, is off by 6%, 16%, elevenfold, eightfold and 21%. Four more cases have no calculated rate. Nearly all the rates are of silanes and germanes, and none is of Mo, W, Ru, Rh or Ir, nor of an exchange between centres, a silylation, an addition to an oxo or a transfer of O.", "In 47 random cases with a rate, most of them small, a separate search from other random starts gave one over ten times higher in 1 (2%), by 300,000 times, and over ten times lower in 2.", "DFT refines only the potential's lowest saddle for a stage, unless that fails. "], "molecules": {"BCl2NH2": {"spin": "singlet", "reacting_bonds": ["B–Cl 1.76 Å, order 1.24"], "charges_e": ["B +0.17"], "dipole_D": 2.8, "symmetry_number": 2}, "NH3": {"spin": "singlet", "reacting_bonds": ["H–N 1.01 Å, order 1.00"], "dipole_D": 1.7, "symmetry_number": 3}, "BCl(NH2)2": {"spin": "singlet", "reacting_bonds": ["B–N 1.41 Å, order 1.45"], "charges_e": ["B +0.19"], "dipole_D": 2.82, "symmetry_number": 2}, "HCl": {"spin": "singlet", "reacting_bonds": ["H–Cl 1.28 Å, order 0.99"], "dipole_D": 1.26, "symmetry_number": 1}}, "reaction_enthalpy_at_298_K_kJ_mol": {"ωB97M-V": -17.0, "PW6B95-D3(BJ)": -15.4, "PBE0-D3(BJ)": -14.6, "r²SCAN-D4": -13.4, "CCSD(T)": -15.2, "range": "3.6 kJ/mol, 24% of their mean size", "signs": "agree"}, "of_which_zero_point_kJ_mol": -5.9, "reaction_entropy_at_298_K_J_mol_K": -4.4, "ωB97M-V_reaction_free_energy_at_1_bar_kJ_mol": {"100 °C": -15.5, "200 °C": -15.3, "300 °C": -15.3, "400 °C": -15.5}, "paths": [{"whole_spin": "singlet", "tries": 264, "path": "The lowest found. A lower one may exist.", "stages": [{"saddle_between": "the reactants' complex and the products' complex, by descents in DFT", "imaginary_mode_cm-1": "322i", "enthalpy_over_the_free_reactants_at_298_K_kJ_mol": {"ωB97M-V": 33.1, "PW6B95-D3(BJ)": 36.2, "PBE0-D3(BJ)": 24.9, "r²SCAN-D4": 24.7, "CCSD(T)": 40.2, "range": "15.5 kJ/mol, 49% of their mean size", "signs": "agree"}, "of_which_zero_point_kJ_mol": 6.3, "entropy_at_298_K_J_mol_K": -142.2, "parting": ["B–Cl 2.64 Å, order 0.40", "H–N 1.10 Å, order 0.71"], "forming": ["B–N 1.55 Å, order 0.97", "H–Cl 1.82 Å, order 0.34"], "charge_on_the_first_reactants_atoms_e": -0.34, "structure_Å": "N 0.00 0.00 0.00; H -0.99 0.20 -0.04; H 0.40 -0.14 -0.91; B 0.56 -0.67 1.09; Cl -0.96 -2.81 1.38; Cl 2.20 -1.29 1.08; N -0.06 -0.46 2.49; H -0.65 0.37 2.57; H 0.63 -0.47 3.24; H -0.65 -1.39 2.48"}], "lowest_complexes_found": [{"what": "the reactants' complex", "enthalpy_over_the_free_reactants_at_298_K_kJ_mol": {"ωB97M-V": -35.6, "PW6B95-D3(BJ)": -28.7, "PBE0-D3(BJ)": -39.7, "r²SCAN-D4": -34.5, "range": "11.0 kJ/mol, 32% of their mean size", "signs": "agree"}, "entropy_at_298_K_J_mol_K": -144.0, "parting": ["B–Cl 1.86 Å, order 1.14", "H–N 1.02 Å, order 0.95"], "forming": ["B–N 1.65 Å, order 0.74", "H–Cl 2.87 Å, order 0.00"], "charge_on_the_first_reactants_atoms_e": -0.4}]}], "rates": {"°C": [100, 200, 300, 400], "log10_rate_constant_cm3_per_molecule_and_s": {"ωB97M-V": [-18.5, -17.3, -16.6, -16.0], "PW6B95-D3(BJ)": [-18.9, -17.7, -16.8, -16.2], "PBE0-D3(BJ)": [-17.3, -16.4, -15.8, -15.4], "r²SCAN-D4": [-17.3, -16.4, -15.8, -15.3], "CCSD(T)": [-19.5, -18.1, -17.2, -16.5], "range": [2.2, 1.7, 1.4, 1.2]}, "ωB97M-V_log10_chance_per_collision": [-9.2, -8.1, -7.4, -6.9], "ωB97M-V_limited_at_300_°C_by": "a saddle", "ωB97M-V_tunnelling_factor_at_the_highest_saddle": [1.1, 1.0, 1.0, 1.0]}, "run_times": ["search over shapes, conformers and spins, with the learned potential OrbMol-v2, 4 runs (2 to 8 atoms): 10 to 26 s each on 4 vCPUs (AMD EPYC).", "ωB97X-D3(BJ) relaxations and vibrations, and single points in four functionals, in PySCF, 4 runs (2 to 8 atoms): 8 to 157 s each on 4 vCPUs (AMD EPYC).", "search for a reaction's path, with the learned potential OrbMol-v2, 2 runs (10 atoms): 220 to 411 s each on 16 vCPUs (AMD EPYC).", "ωB97X-D3(BJ) saddle search and vibrations, and single points in four functionals, in PySCF (10 atoms): 552 s on 8 vCPUs (AMD EPYC).", "ωB97X-D3(BJ) relaxation of a complex, its vibrations, and single points in four functionals, in PySCF (10 atoms): 211 s on 8 vCPUs (AMD EPYC).", "CCSD(T) in a triple-zeta basis, and MP2 in that and a quadruple-zeta one, in PySCF, 2 runs (8 to 10 atoms): 144 to 552 s each on 8 vCPUs (AMD EPYC, Intel Xeon).", "CCSD(T) in a triple-zeta basis, and MP2 in that and a quadruple-zeta one, in PySCF, 3 runs (2 to 6 atoms): 4 to 95 s each on 4 vCPUs (AMD EPYC)."]}